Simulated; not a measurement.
{"property": "segregation of a dopant, solute or vacancy to a planar fault", "host": "GaP", "host_structure": "zinc-blende", "fault": "coherent twin boundary on (1 1 1)", "guest": "As on a site of P, neutral", "series": ["Guests on sites of P at the coherent twin boundary on (1 1 1) in zinc-blende GaP"], "definition": "A segregation energy is that of the cell with the guest at a site, less that with it at the reference, 8.3 Å from the fault's middle. A negative one means that the fault binds the guest. The twin is a rotated one, which keeps the crystal's polarity. The record is for this charge alone, which needn't be the stable one.", "method": "r²SCAN in VASP 6.6.1, with plane waves and PAW, in a fixed periodic cell of 288 sites, in which the faults lie 19 Å apart and the guest 13.4 Å from its images. The learned potential PET-MAD, which knows no charge, relaxed 24 starts, with the guest or its neighbours pushed off each site. r²SCAN relaxed every atom, from each ideal site, shaken and without symmetry. It took the PAW files P, Ga and As, and our own optimiser moved the atoms. Any Bader charges are critic2's, on VASP's grid, and any moments are within the PAW spheres. The plane waves had a cutoff of 350 eV, with Gaussian smearing of 0.01 eV, and energies are taken to zero width. The k-mesh was 2×2×1, shifted off Γ. Each final structure was run with and without spin, unless it had closed shells and a gap of over 0.4 eV, and the lower state kept. HSE06 and PBEsol repeated the main sites as single points on r²SCAN's structures, at 350 and 350 eV. The structures were scaled by 1.001 for PBEsol, which brings the pure host to that functional's own volume. HSE06 began from r²SCAN's spin, at the one k-point (¼, ¼, ¼) and with a coarser grid for the orbitals, and its energies add r²SCAN's change from those to its own mesh and grid. There is no spin–orbit coupling, and no vibration or temperature. Neighbours are listed out to 2.89 Å, or to 1.22 times the nearest one's distance if that is more. The clean fault's and the perfect crystal's values are from smaller cells, with their own meshes and cutoffs.", "known_errors": "No segregation energy has been checked against a measurement. Wider or longer cells moved ten guests' energies by 0.003 eV (3%) on average, and at most by 0.019. A search with about three times the starts, and harder shakes, changed one of 32 cases drawn at random by over 0.01 eV: an interstitial H, by 0.08. None of those guests had a lone pair. Any checks and tests that are quoted were made in another program, our DFT code, on like cells. On 33 cases in semiconductors, the two programs' segregation energies differed on average by 0.005 eV (2%) in r²SCAN and 0.004 (2%) in HSE06, and at most by 0.04 of 1.5 eV.", "segregation_energy_on_the_site_nearest_the_fault's_middle_eV": {"r2SCAN": -0.01, "HSE06": -0.008, "PBEsol": -0.008}, "agreement": "Every method is within 0.01 of zero.", "sites": [{"height_ang": 1.19, "segregation_energy_eV": {"r2SCAN": -0.01, "HSE06": -0.008, "PBEsol": -0.008}, "r2SCAN": {"without_the_guest": {"stacking": "hexagonal", "neighbours_ang": "3 Ga at 2.368, 1 Ga at 2.378"}, "neighbours_ang": "3 Ga at 2.427, 1 Ga at 2.438", "move_off_the_site_ang": 0.0, "bader_charge_e": -0.7, "gap_on_a_mesh_that_misses_the_band_edges_eV": 2.06}}, {"height_ang": -1.98, "segregation_energy_eV": {"r2SCAN": -0.001, "HSE06": -0.001, "PBEsol": -0.001}, "r2SCAN": {"without_the_guest": {"stacking": "cubic", "neighbours_ang": "4 Ga at 2.368"}, "neighbours_ang": "4 Ga at 2.429", "move_off_the_site_ang": 0.01, "bader_charge_e": -0.7, "gap_on_a_mesh_that_misses_the_band_edges_eV": 2.06}}, {"height_ang": 4.35, "segregation_energy_eV": {"r2SCAN": 0.0}, "r2SCAN": {"without_the_guest": {"stacking": "cubic", "neighbours_ang": "4 Ga at 2.367"}, "neighbours_ang": "4 Ga at 2.427", "move_off_the_site_ang": 0.01, "bader_charge_e": -0.7, "gap_on_a_mesh_that_misses_the_band_edges_eV": 2.06}}, {"height_ang": -5.14, "segregation_energy_eV": {"r2SCAN": 0.0}, "r2SCAN": {"without_the_guest": {"stacking": "cubic", "neighbours_ang": "4 Ga at 2.367"}, "neighbours_ang": "4 Ga at 2.426", "move_off_the_site_ang": 0.0, "bader_charge_e": -0.7, "gap_on_a_mesh_that_misses_the_band_edges_eV": 2.06}}, {"height_ang": 7.5, "segregation_energy_eV": {"r2SCAN": 0.0}, "r2SCAN": {"without_the_guest": {"stacking": "cubic", "neighbours_ang": "4 Ga at 2.367"}, "neighbours_ang": "4 Ga at 2.427", "move_off_the_site_ang": 0.0, "bader_charge_e": -0.7, "gap_on_a_mesh_that_misses_the_band_edges_eV": 2.07}}, {"height_ang": -8.29, "role": "the reference", "stands_at_eV": 0.0, "r2SCAN": {"without_the_guest": {"stacking": "cubic", "neighbours_ang": "4 Ga at 2.367"}, "neighbours_ang": "4 Ga at 2.425", "move_off_the_site_ang": 0.0, "bader_charge_e": -0.7, "gap_on_a_mesh_that_misses_the_band_edges_eV": 2.06}}], "change_in_the_fault's_energy_for_each_percent_of_those_sites_mJ_per_m2": {"about": "It's an estimate for dilute guests spread at random, with no segregation. One part sums the energies on the 4 atomic planes of P nearest the fault, and is uncertain by about 0.2, from the reference alone. The other is from the fault's own stress, as each per cent changes the lattice by +0.035%, taken as alike along all axes.", "r2SCAN": 0.0, "its_parts": {"from_the_sites": -0.1, "from_the_lattice": 0.1}}, "relaxation_volume_at_the_reference_from_the_cell's_pressure_r2SCAN_ang3": 4.3, "clean_fault_r2SCAN": {"energy_mJ_per_m2": 20.4, "expansion_along_the_normal_ang": 0.013, "volume_for_each_site_ang3": 20.43}, "perfect_crystal_r2SCAN": {"space_group": "F-43m (216)", "unstrained_cell_to_which_the_indices_refer": {"a_ang": 5.466, "b_ang": 5.466, "c_ang": 5.466, "alpha": 90.0, "beta": 90.0, "gamma": 90.0}, "bulk_modulus_at_fixed_shape_and_sites_GPa": 91, "unstrained_gap_on_its_own_denser_mesh_eV": 1.9}, "structures_r2SCAN": {"about": "The atoms are those nearest the guest, in Å from it, with z along the fault's normal.", "cell_ang": [[11.596, -6.695, 0.0], [0.0, 13.39, 0.0], [0.0, 0.0, 37.899]], "at_a_height_of_1.19_ang": ["As 0.000 0.000 0.000", "Ga 1.980 1.143 0.813", "Ga 0.000 -2.287 0.813", "Ga -1.980 1.144 0.813", "Ga -0.002 0.001 -2.438", "P -1.939 -3.361 0.001", "P -3.880 0.002 0.001", "P 1.941 3.360 0.001", "P 3.881 0.001 0.001", "P 1.939 -3.362 0.001", "P -1.942 3.361 0.001", "P -1.938 1.119 3.173", "P 1.944 1.120 3.173", "P 0.002 -2.243 3.173", "P 1.938 1.122 -3.187", "P -0.002 -2.240 -3.188", "P -1.943 1.122 -3.188"], "at_the_reference": ["As 0.000 0.000 0.000", "Ga -1.980 -1.143 0.810", "Ga 1.980 -1.143 0.810", "Ga 0.000 2.286 0.810", "Ga -0.001 0.001 -2.427", "P 1.940 3.361 0.000", "P 3.880 0.000 0.000", "P -1.942 -3.360 0.000", "P 1.940 -3.360 0.000", "P -3.881 -0.001 -0.001", "P -1.940 3.361 -0.001", "P -1.940 -1.121 3.171", "P 0.001 2.240 3.171", "P 1.939 1.121 -3.171", "P -0.002 -2.241 -3.171", "P 1.942 -1.121 3.171", "P -1.942 1.121 -3.172"]}, "run_times": ["r²SCAN relaxation of the perfect crystal, in VASP (2 atoms): 101 s on 16 vCPUs (AMD EPYC).", "r²SCAN relaxation of a fault, with single points of it and of the perfect crystal, in VASP (24 atoms): 534 s on 32 vCPUs (AMD EPYC).", "a search of a guest's sites and forms on the learned potential PET-MAD (288 atoms): 75 s on 16 vCPUs (Intel Xeon).", "r²SCAN runs of the wide cell without a guest, in VASP, 2 runs (288 atoms): 2,161 to 5,786 s each on 32 vCPUs (AMD EPYC).", "r²SCAN relaxation and single point of a guest at one site, in VASP, 6 runs (288 atoms): 4,825 to 7,605 s each on 32 vCPUs (AMD EPYC).", "HSE06 single points on r²SCAN's structures, in VASP, 3 runs (288 atoms): 4,933 to 7,573 s each on 32 vCPUs (AMD EPYC, Intel Xeon).", "PBEsol search for the perfect crystal's volume, in VASP (2 atoms): 11 s on 16 vCPUs (AMD EPYC).", "PBEsol single points on r²SCAN's structures, in VASP, 3 runs (288 atoms): 455 to 574 s each on 32 vCPUs (AMD EPYC, Intel Xeon)."]}